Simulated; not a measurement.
{"reaction": "ReCl5 + BH3 → ReHCl4 + BH2Cl", "what": "Exchange of ligands in the gas: Cl on Re changes places with H on the B of BH3.", "about": "One reaction of two uncharged molecules in the gas. The first is a precursor for atomic layer or chemical vapour deposition, a fragment of one or the product of its earlier exchanges, and the other a co-reactant, etchant, by-product or radical that it may meet. Such reactions run where doses overlap, and are only analogues of those on a surface. The reaction was listed by rule, so the same pair may react faster in another way, and its molecules may never have been made. Each is taken as a monomer, though some, such as BH3 and many of Al's, dimerise. Formulas show which atoms are joined, and no multiple bonds.", "method": {"program": "PySCF 2.15.1, in Gaussian basis sets with density fitting. Elements beyond Kr have scalar-relativistic core potentials, and lighter ones no relativity.", "search": "The learned potential OrbMol-v2 searched each molecule's shapes, conformers and spins. It sought the path from random guesses with the bonds half made, and by drawing the free molecules together, and followed each saddle down on both sides. Isomers of one complex are taken to interconvert freely.", "structures": "The lowest few forms of each molecule and the lowest path's saddles were relaxed in ωB97X-D3(BJ), in def2-TZVP with def2-SVP on C and H. So were that path's intermediates, and the reactants' complex and the deepest one where the potential binds them by over 34 kJ/mol, in one whole spin. That functional also gave the harmonic vibrations (by finite differences), the dipoles, the Mayer bond orders and the Hirshfeld charges, whose free atoms are spherical, spin-restricted Hartree–Fock ones.", "energies": "Single points on those structures in def2-TZVPD, with no counterpoise correction. ωB97M-V is the main method, and each molecule has the spin that is lowest in it. Open shells are unrestricted, and so is a singlet saddle, pair's complex or molecule with a partly filled d shell, where ωB97X-D3(BJ) finds that lower. Those states were tested for stability only in that functional, from which the others start. The d⁰ molecules of Cr, Ru and Os were tested too, unless a doubt says otherwise, but are taken as open shells only where all four functionals prefer that by 8 kJ/mol or more, since exact exchange favours it. Other singlet molecules are restricted and untested. r²SCAN has no exact exchange, and usually puts barriers too low. Spin–orbit coupling is left out, but for the levels of free O, OH and halogen atoms, which are from separate first-order PBE0 runs in our DFT code.", "CCSD(T)": "On restricted Hartree–Fock orbitals with a frozen core, in def2-TZVPP, plus MP2's change on going to def2-QZVPP. It isn't extrapolated to a complete basis. Transition metals' outer s and p shells, and the d shells of Ga to Br and In to I, are correlated in these valence bases with no counterpoise correction, which overbinds their saddles and complexes (by up to 26 kJ/mol, or 39%, in a few tests in MP2).", "thermal_terms": "Ideal gases at 1 bar, of rigid rotors with unscaled harmonic vibrations, each in one conformer. The entropy of modes under about 100 cm⁻¹ is damped by Grimme's formula. All the methods share these terms.", "rates": "Transition-state theory from the free reactants over each saddle, with Eckart's tunnelling. That is in series with their meeting, as hard spheres 5 Å across, and with the products' parting, by detailed balance with such a meeting (or for a single product, with its falling apart at kT/h). They're forward rates, in the limit of high pressure, with any complex in a steady state. An error of 10 kJ/mol changes one eightfold at 300 °C. The shared entropies' error can be tenfold too, and isn't in the spread."}, "known_errors": ["Against measurements on small molecules, ωB97M-V missed three of our five marks. Its reaction enthalpies are off by 7 kJ/mol on average (8%) in 27 cases with no transition metal, which passed, and by 20 (24%) in 14 with one, which missed. Its 16 rates of abstraction are off threefold on average, which passed. Its 12 other rates are off twentyfold, and their changes between like cases by 106%, which missed. The worst are its only two of transition metals: Ti(NMe2)4 with NH3 is ten million times too slow, for no known reason, and Fe(CO)4 with H2, which changes spin, 20,000 times too fast. Its 20 activation energies are off by 7 kJ/mol (42%), which missed. In that order CCSD(T), which lacks that Ti case, is off by 6%, 16%, elevenfold, eightfold and 21%. Four more cases have no calculated rate. Nearly all the rates are of silanes and germanes, and none is of Mo, W, Ru, Rh or Ir, nor of an exchange between centres, a silylation, an addition to an oxo or a transfer of O.", "In 47 random cases with a rate, most of them small, a separate search from other random starts gave one over ten times higher in 1 (2%), by 300,000 times, and over ten times lower in 2.", "DFT refines only the potential's lowest saddle for a stage, unless that fails. "], "molecules": {"ReCl5": {"spin": "triplet", "other_spins_over_it_kJ_mol": {"singlet, as one determinant that mixes spins (⟨S²⟩ is 1.00 in ωB97M-V), so the pure spin's gap can be twice this": {"ωB97M-V": 32.3, "PW6B95-D3(BJ)": 27.5, "PBE0-D3(BJ)": 29.9, "r²SCAN-D4": 32.7}}, "reacting_bonds": ["Re–Cl 2.29 Å, order 1.04"], "charges_e": ["Re +0.46"], "dipole_D": 0.01, "symmetry_number": 6}, "BH3": {"spin": "singlet", "reacting_bonds": ["B–H 1.20 Å, order 0.98"], "charges_e": ["B +0.18"], "dipole_D": 0.0, "symmetry_number": 6}, "ReHCl4": {"spin": "triplet", "other_spins_over_it_kJ_mol": {"singlet, as one determinant that mixes spins (⟨S²⟩ is 1.00 in ωB97M-V), so the pure spin's gap can be twice this": {"ωB97M-V": 31.5, "PW6B95-D3(BJ)": 27.7, "PBE0-D3(BJ)": 29.8, "r²SCAN-D4": 33.3}}, "reacting_bonds": ["Re–H 1.63 Å, order 0.94"], "charges_e": ["Re +0.43"], "dipole_D": 0.05, "symmetry_number": 2}, "BH2Cl": {"spin": "singlet", "reacting_bonds": ["B–Cl 1.74 Å, order 1.32"], "charges_e": ["B +0.17"], "dipole_D": 0.64, "symmetry_number": 2}}, "reaction_enthalpy_at_298_K_kJ_mol": {"ωB97M-V": -44.2, "PW6B95-D3(BJ)": -36.6, "PBE0-D3(BJ)": -39.8, "r²SCAN-D4": -33.4, "CCSD(T)": -37.6, "range": "10.8 kJ/mol, 28% of their mean size", "signs": "agree"}, "of_which_zero_point_kJ_mol": 3.6, "reaction_entropy_at_298_K_J_mol_K": 32.7, "ωB97M-V_reaction_free_energy_at_1_bar_kJ_mol": {"100 °C": -56.4, "200 °C": -59.4, "300 °C": -62.3, "400 °C": -65.2}, "paths": [{"whole_spin": "triplet", "tries": 256, "path": "The lowest that one search found. A lower one may exist.", "another_search": "Those tries were in two searches, and the other's path is 0.3 powers of ten slower at 300 °C in ωB97M-V.", "stages": [{"saddle_between": "the reactants' complex and an intermediate with both the old and the new bonds, by descents in DFT", "imaginary_mode_cm-1": "101i", "enthalpy_over_the_free_reactants_at_298_K_kJ_mol": {"ωB97M-V": -23.4, "PW6B95-D3(BJ)": -30.1, "PBE0-D3(BJ)": -33.1, "r²SCAN-D4": -32.0, "CCSD(T)": -20.6, "range": "12.5 kJ/mol, 45% of their mean size", "signs": "agree"}, "of_which_zero_point_kJ_mol": 10.3, "entropy_at_298_K_J_mol_K": -139.2, "parting": ["Re–Cl 2.35 Å, order 0.78", "B–H 1.21 Å, order 0.88"], "forming": ["Re–H 2.81 Å, order 0.08", "B–Cl 2.16 Å, order 0.47"], "charge_on_the_first_reactants_atoms_e": 0.3, "spin_on_them": 1.97, "structure_Å": "Re 0.00 0.00 0.00; Cl -1.02 0.85 1.75; Cl 0.42 -1.97 1.22; Cl 2.15 0.36 -0.05; Cl -0.76 -1.21 -1.67; Cl -0.43 1.90 -1.17; B -1.67 -2.52 1.37; H -1.64 -3.56 0.77; H -2.18 -1.59 0.79; H -1.78 -2.53 2.57"}, {"saddle_between": "an intermediate with both the old and the new bonds and the products' complex, by descents in DFT", "imaginary_mode_cm-1": "167i", "enthalpy_over_the_free_reactants_at_298_K_kJ_mol": {"ωB97M-V": -39.7, "PW6B95-D3(BJ)": -33.2, "PBE0-D3(BJ)": -36.5, "r²SCAN-D4": -27.7, "CCSD(T)": -35.8, "range": "12.0 kJ/mol, 35% of their mean size", "signs": "agree"}, "of_which_zero_point_kJ_mol": 8.0, "entropy_at_298_K_J_mol_K": -125.6, "parting": ["Re–Cl 2.72 Å, order 0.32", "B–H 2.23 Å, order 0.05"], "forming": ["Re–H 1.64 Å, order 0.88", "B–Cl 1.78 Å, order 1.10"], "charge_on_the_first_reactants_atoms_e": -0.08, "spin_on_them": 2.01, "structure_Å": "Re 0.00 0.00 0.00; Cl -1.29 -1.78 0.64; Cl 0.01 -0.64 -2.09; Cl 1.80 -0.73 1.14; Cl 0.90 2.05 -0.54; Cl -0.34 1.01 2.50; B -1.33 2.35 1.85; H -0.80 3.41 1.75; H -1.40 0.83 0.23; H -2.47 2.11 1.62"}], "lowest_complexes_found": [{"what": "the products' complex", "enthalpy_over_the_free_reactants_at_298_K_kJ_mol": {"ωB97M-V": -118.1, "PW6B95-D3(BJ)": -110.6, "PBE0-D3(BJ)": -122.8, "r²SCAN-D4": -110.7, "range": "12.2 kJ/mol, 11% of their mean size", "signs": "agree"}, "entropy_at_298_K_J_mol_K": -136.4, "parting": ["Re–Cl 3.78 Å, order 0.04", "B–H 2.51 Å, order 0.00"], "forming": ["Re–H 1.63 Å, order 0.91", "B–Cl 1.77 Å, order 1.25"], "other_bonds_between_the_two": ["Re–B 2.59 Å, order 0.26", "Re–H 1.75 Å, order 0.51", "Cl–B 1.89 Å, order 0.87"], "charge_on_the_first_reactants_atoms_e": 0.0, "spin_on_them": 1.99}, {"what": "an intermediate with both the old and the new bonds", "enthalpy_over_the_free_reactants_at_298_K_kJ_mol": {"ωB97M-V": -79.8, "PW6B95-D3(BJ)": -86.7, "PBE0-D3(BJ)": -91.9, "r²SCAN-D4": -90.3, "range": "12.1 kJ/mol, 14% of their mean size", "signs": "agree"}, "entropy_at_298_K_J_mol_K": -146.0, "parting": ["Re–Cl 2.42 Å, order 0.56", "B–H 1.35 Å, order 0.47"], "forming": ["Re–H 1.83 Å, order 0.44", "B–Cl 1.92 Å, order 0.81"], "other_bonds_between_the_two": ["Re–B 2.60 Å, order 0.22"], "charge_on_the_first_reactants_atoms_e": 0.14, "spin_on_them": 1.98}, {"what": "the reactants' complex", "enthalpy_over_the_free_reactants_at_298_K_kJ_mol": {"ωB97M-V": -23.8, "PW6B95-D3(BJ)": -28.8, "PBE0-D3(BJ)": -31.9, "r²SCAN-D4": -30.5, "range": "8.1 kJ/mol, 28% of their mean size", "signs": "agree"}, "entropy_at_298_K_J_mol_K": -115.1, "parting": ["Re–Cl 2.35 Å, order 0.82", "B–H 1.20 Å, order 0.95"], "forming": ["Re–H 3.29 Å, order 0.02", "B–Cl 2.22 Å, order 0.42"], "charge_on_the_first_reactants_atoms_e": 0.31, "spin_on_them": 1.98}]}], "rates": {"°C": [100, 200, 300, 400], "log10_rate_constant_cm3_per_molecule_and_s": {"ωB97M-V": [-10.5, -11.0, -11.3, -11.5], "PW6B95-D3(BJ)": [-9.7, -10.3, -10.7, -11.0], "PBE0-D3(BJ)": [-9.5, -10.0, -10.5, -10.8], "r²SCAN-D4": [-9.7, -10.3, -10.7, -11.0], "CCSD(T)": [-10.8, -11.3, -11.5, -11.7], "range": [1.3, 1.3, 1.0, 0.9]}, "ωB97M-V_log10_chance_per_collision": [-1.2, -1.8, -2.2, -2.4], "ωB97M-V_limited_at_300_°C_by": "a saddle", "ωB97M-V_tunnelling_factor_at_the_highest_saddle": [1.0, 1.0, 1.0, 1.0]}, "doubts": ["An open 5d shell has strong spin–orbit coupling, which is left out, and can move these energies by tens of kJ/mol.", "Some of these results are doubtful; see the notes after them."], "notes_on_the_results": {"doubts": ["Its highest saddle lies below the free reactants in electronic energy, where transition-state theory overstates the rate. No barrier was sought on the way into the complex before it."]}, "run_times": ["search over shapes, conformers and spins, with the learned potential OrbMol-v2, 4 runs (4 to 6 atoms): 12 to 32 s each on 4 vCPUs (AMD EPYC).", "ωB97X-D3(BJ) relaxations and vibrations, and single points in four functionals, in PySCF, 2 runs (6 atoms): 3,505 to 4,459 s each on 16 vCPUs (AMD EPYC).", "ωB97X-D3(BJ) relaxations and vibrations, and single points in four functionals, in PySCF, 2 runs (4 atoms): 14 to 18 s each on 4 vCPUs (AMD EPYC).", "search for a reaction's path, with the learned potential OrbMol-v2, 3 runs (10 atoms): 221 to 421 s each on 16 vCPUs (AMD EPYC).", "ωB97X-D3(BJ) single points along a path, and a saddle search from its top, in PySCF (10 atoms): 3,673 s on 8 vCPUs (AMD EPYC).", "ωB97X-V single points along a path, and a saddle search from its top, in PySCF (10 atoms): 5,775 s on 32 vCPUs (Intel Xeon).", "ωB97X-D3(BJ) saddle search and vibrations, and single points in four functionals, in PySCF, 3 runs (10 atoms): 3,540 to 23,946 s each on 8 vCPUs (AMD EPYC, Intel Xeon).", "ωB97X-V saddle search and vibrations, and single points in four functionals, in PySCF (10 atoms): 2,908 s on 32 vCPUs (AMD EPYC).", "ωB97X-D3(BJ) relaxation of a complex, its vibrations, and single points in four functionals, in PySCF, 3 runs (10 atoms): 1,702 to 2,187 s each on 8 vCPUs (AMD EPYC, Intel Xeon).", "CCSD(T) in a triple-zeta basis, and MP2 in that and a quadruple-zeta one, in PySCF, 4 runs (10 atoms): 7,075 to 10,665 s each on 32 vCPUs (AMD EPYC, Intel Xeon).", "CCSD(T) in a triple-zeta basis, and MP2 in that and a quadruple-zeta one, in PySCF, 2 runs (6 atoms): 1,602 to 4,475 s each on 16 vCPUs (AMD EPYC).", "CCSD(T) in a triple-zeta basis, and MP2 in that and a quadruple-zeta one, in PySCF, 2 runs (4 atoms): 5 to 42 s each on 4 vCPUs (AMD EPYC)."]}